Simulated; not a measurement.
{"property": "energy of a planar fault", "host": "AlAs", "host_structure": "zinc-blende", "fault": "antiphase boundary on (1 1 0)", "condition": "10×10²⁰ free holes per cm³", "series": ["The antiphase boundary on (1 1 0) in zinc-blende AlAs, by free carriers"], "definition": "The energy is the excess over the perfect crystal, for each unit of the fault's area. The two elements change places across the boundary, so that as built like atoms bond, as many of each. As it relaxed, its two sides moved 0.2 Å sideways from the ideal structure's. The carriers have a uniform background of opposite charge in place of dopants, in the neutral crystal's lattice. The smearing weakens their binding, and a deep level can draw only on the carriers of this short cell.", "method": "r²SCAN, with plane waves and PAW, in a periodic cell of 60 atoms with no vacuum, and two boundaries in its 60 Å. Its structure was searched for in the unstrained neutral crystal. The learned potential PET-MAD relaxed 4 shaken starts, and 4 in cells doubled in the plane. r²SCAN relaxed the ideal structure, the potential's lowest and a shake of the best, with the atoms and the cell's third vector free. No atom was added or removed. The best was then shaken and relaxed again with the free carriers, so a quite different form that this favours would be missed. The plane waves faded out smoothly about a cutoff of 390 eV, with Gaussian smearing of 0.1 eV, and energies are taken to zero width. It was relaxed on 13×9×1 k-points, and its energy is on 25×18×2. The DFT code's search for lower electronic states ran on each final structure, and included magnetic ones. HSE06, PBEsol and LDA repeated it as single points on r²SCAN's structures, at 300, 300 and 300 eV. The structures were scaled by 0.999 for PBEsol and 0.991 for LDA, which brings the pure host to that functional's own volume. HSE06 took the coarser mesh, and its energies add r²SCAN's change from that to the finer one. There is no spin–orbit coupling, and no vibration or temperature. Neighbours are listed out to 3.00 Å, or to 1.22 times the nearest one's distance if that is more.", "known_errors": "Boundaries of this sort haven't been checked against measurements. Cells half as long again moved 14 faults' energies by 1.2 mJ/m² (0.5%) on average, and at most by 9 (2.5%). A search with about three times the starts changed none of 19 boundaries drawn at random. The effect of strain or of carriers hasn't been checked against measurements.", "fault_energy_mJ_per_m2": {"r2SCAN": 821, "HSE06": 760, "PBEsol": 719, "LDA": 749}, "agreement": "The methods agree on the sign. They span 102, or 13% of their mean size.", "at_the_fault_r2SCAN": {"energy_for_each_cell_of_the_plane_meV": 1169.1, "area_of_that_cell_ang2": 22.8, "on_the_coarser_mesh_mJ_per_m2": 822, "expansion_along_the_normal_ang": 0.046, "nearest_inequivalent_atoms": [{"element": "Al", "height_ang": -5.09, "neighbours_ang": "1 As at 2.441, 2 As at 2.452, 1 As at 2.472"}, {"element": "As", "height_ang": -5.03, "neighbours_ang": "1 Al at 2.447, 2 Al at 2.452, 1 Al at 2.483"}, {"element": "Al", "height_ang": -3.07, "neighbours_ang": "3 As at 2.447, 1 As at 2.515"}, {"element": "As", "height_ang": -3.06, "neighbours_ang": "1 Al at 2.442, 2 Al at 2.447, 1 Al at 2.472"}, {"element": "As", "height_ang": -1.05, "neighbours_ang": "1 As at 2.440, 2 Al at 2.468, 1 Al at 2.515"}, {"element": "Al", "height_ang": -1.02, "neighbours_ang": "1 As at 2.442, 2 As at 2.468, 1 Al at 2.566"}]}, "perfect_crystal_r2SCAN": {"space_group": "F-43m (216)", "unstrained_cell_to_which_the_indices_refer": {"a_ang": 5.679, "b_ang": 5.679, "c_ang": 5.679, "alpha": 90.0, "beta": 90.0, "gamma": 90.0}, "bulk_modulus_at_fixed_shape_and_sites_GPa": 76, "unstrained_gap_eV": 1.81, "atoms": [{"element": "Al", "neighbours_ang": "4 As at 2.459", "bader_charge_e": 2.11}, {"element": "As", "neighbours_ang": "4 Al at 2.459", "bader_charge_e": -2.06}]}, "structure_r2SCAN": {"space_group": "Pmma (51)", "cell_ang": [[4.016, 0.0, 0.0], [0.0, 5.679, 0.0], [0.0, 0.0, 60.325]], "atoms_ang": ["Al 2.007 2.966 0.958", "As -0.001 4.387 0.963", "Al -0.001 0.128 2.966", "As 2.007 1.546 2.967", "Al 2.007 2.972 4.960", "As -0.001 4.386 4.982", "Al -0.001 0.136 6.972", "As 2.007 1.547 6.976", "Al 2.007 2.984 8.948", "As -0.001 4.390 9.006", "Al -0.001 0.172 10.969", "As 2.007 1.571 10.978", "Al 2.007 2.914 13.017", "As -0.001 4.350 12.986", "As -0.001 -0.084 15.084", "Al 2.007 1.352 15.053", "As 2.007 2.695 17.092", "Al -0.001 4.094 17.101", "As -0.001 -0.124 19.064", "Al 2.007 1.282 19.121", "As 2.007 2.719 21.094", "Al -0.001 4.130 21.098", "As -0.001 -0.120 23.088", "Al 2.007 1.294 23.110", "As 2.007 2.720 25.102", "Al -0.001 4.138 25.104", "As -0.001 -0.121 27.107", "Al 2.007 1.300 27.112", "As 2.007 2.719 29.116", "Al -0.001 4.140 29.116", "As -0.001 -0.121 31.126", "Al 2.007 1.300 31.120", "As 2.007 2.720 33.130", "Al -0.001 4.138 33.128", "As -0.001 -0.120 35.144", "Al 2.007 1.294 35.122", "As 2.007 2.719 37.138", "Al -0.001 4.130 37.135", "As -0.001 -0.124 39.169", "Al 2.007 1.282 39.111", "As 2.007 2.695 41.140", "Al -0.001 4.094 41.131", "As -0.001 -0.084 43.148", "Al 2.007 1.352 43.179", "Al 2.007 2.914 45.215", "As -0.001 4.350 45.246", "Al -0.001 0.172 47.263", "As 2.007 1.571 47.255", "Al 2.007 2.984 49.284", "As -0.001 4.390 49.226", "Al -0.001 0.136 51.260", "As 2.007 1.547 51.257", "Al 2.007 2.972 53.272", "As -0.001 4.386 53.250", "Al -0.001 0.128 55.267", "As 2.007 1.546 55.265", "Al 2.007 2.966 57.274", "As -0.001 4.387 57.269", "Al -0.001 0.126 59.278", "As 2.007 1.547 59.278"]}, "notes_on_the_results": {"doubts": ["In HSE06 the DFT code warned of excitonic_instability. That is a numerical caution on a cell with little or no gap, and not a finding."]}, "run_times": ["r²SCAN relaxation of the perfect crystal, in the DFT code (2 atoms): 7 s on 8 vCPUs (AMD EPYC).", "a search of a boundary's structures on the learned potential PET-MAD (60 atoms): 44 s on 16 vCPUs (AMD EPYC).", "r²SCAN relaxation of a fault, with single points of it and of the perfect crystal, in the DFT code (60 atoms): 628 s on 16 vCPUs (AMD EPYC).", "r²SCAN relaxation of a fault under its strain or carriers, with single points of it and of the perfect crystal, in the DFT code (60 atoms): 3,070 s on 16 vCPUs (Intel Xeon).", "HSE06 single points on r²SCAN's structures, in the DFT code (60 atoms): 1,476 s on 16 vCPUs (AMD EPYC).", "PBEsol search for the perfect crystal's volume, in the DFT code (2 atoms): 4 s on 8 vCPUs (AMD EPYC).", "PBEsol single points on r²SCAN's structures, in the DFT code (60 atoms): 398 s on 32 vCPUs (Intel Xeon).", "LDA search for the perfect crystal's volume, in the DFT code (2 atoms): 10 s on 8 vCPUs (Intel Xeon).", "LDA single points on r²SCAN's structures, in the DFT code (60 atoms): 164 s on 32 vCPUs (AMD EPYC)."]}